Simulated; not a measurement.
{"formula": "KBa3NbO6", "space_group": "R-3c", "property": "effective masses", "method": {"name": "r²SCAN without spin–orbit coupling or phonons, as the bare bands' conductivity masses, averaged over each edge's carriers at 300 K", "program": "The DFT code and BoltzTraP2 26.3.1", "known_error": "We have no test on bands as narrow as its holes', whose masses depend strongly on the functional, and whose real carriers often hop as small polarons, while in our tests the electrons' masses of 12 semiconductors were 8% off HSE06's."}, "notes": ["A carrier's mass is the harmonic mean over directions.", "The distance to the next band is the least at one k-point, among the states within 0.1 eV of the edge.", "Coordinates of k are in the reciprocal axes of the conventional cell.", "The remaining notes are on the crystal's structure and ground state.", "In a wide-gap oxide of Ti, V, Nb, Ta, Mo or W, the gap in r²SCAN is typically 0 to 15% below the measured edge of absorption, by our tests."], "structure": {"cell": {"a": 10.199, "c": 12.734}, "sites": [["K", "6a", 0, 0, 0.25], ["Ba", "18e", 0.3547, 0, 0.25], ["Nb", "6b", 0, 0, 0], ["O", "36f", 0.0211, 0.1726, 0.4096]], "relaxed_in": "r²SCAN", "starting_structure": "a guess, made by putting other elements into another crystal's structure, and relaxing or resizing it with learned potentials"}, "values": {"electron_mass_mₑ": 1.5, "electron_masses_by_direction_mₑ": {"in the ab plane": 1.8, "along c": 1.1}, "electron_density_of_states_mass_mₑ": 3.1, "effective_density_of_conduction_states_at_300_K_per_cm3": 1.4e+20, "conduction_bottom_at": "zone-boundary point k = (0, 0.5, 1)", "distance_to_the_next_conduction_band_eV": 0.14, "hole_mass_mₑ": 7.7, "hole_masses_by_direction_mₑ": {"in the ab plane": 7.0, "along c": 9.7}, "hole_density_of_states_mass_mₑ": 20, "effective_density_of_valence_states_at_300_K_per_cm3": 2.2e+21, "valence_top_at": "zone-boundary point k = (0, 0.5, 1)", "distance_to_the_next_valence_band_eV": 0.0}, "ground_state": {"method": "r²SCAN", "program": "dft", "energy_above_hull_meV_per_atom": 0, "magnetic_order": "none"}, "run_times": {"this_property": ["r²SCAN single point with band energies, 5 runs (22 atoms, 32 k-points): from 7 s (bands at 23 k-points) to 28 s (bands at 320 k-points) on 16 vCPUs (AMD EPYC), summing to 82 s.", "r²SCAN single point with band energies, 2 runs (22 atoms, 32 k-points): 9 s (bands at 1 k-point) and 17 s (bands at 7 k-points) on 4 vCPUs (Intel Xeon).", "BoltzTraP2, band interpolation and Boltzmann transport (22 atoms, 14 bands, 389 irreducible k-points): 12 s on 4 vCPUs (AMD EPYC).", "Together these used 24 vCPU-minutes."]}}